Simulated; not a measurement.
{"reaction": "WOCl4 + SiH2I2 → WOCl3I + SiH2ClI", "what": "Exchange of ligands in the gas: Cl on W changes places with I on the Si of SiH2I2.", "about": "One reaction of two uncharged molecules in the gas. The first is a precursor for atomic layer or chemical vapour deposition, a fragment of one or the product of its earlier exchanges, and the other a co-reactant, etchant, by-product or radical that it may meet. Such reactions run where doses overlap, and are only analogues of those on a surface. The reaction was listed by rule, so the same pair may react faster in another way, and its molecules may never have been made. Each is taken as a monomer, though some, such as BH3 and many of Al's, dimerise. Formulas show which atoms are joined, and no multiple bonds.", "method": {"program": "PySCF 2.15.1, in Gaussian basis sets with density fitting. Elements beyond Kr have scalar-relativistic core potentials, and lighter ones no relativity.", "search": "The learned potential OrbMol-v2 searched each molecule's shapes, conformers and spins. It sought the path from random guesses with the bonds half made, and by drawing the free molecules together, and followed each saddle down on both sides. Isomers of one complex are taken to interconvert freely.", "structures": "The lowest few forms of each molecule and the lowest path's saddles were relaxed in ωB97X-D3(BJ), in def2-TZVP with def2-SVP on C and H. So were that path's intermediates, and the reactants' complex and the deepest one where the potential binds them by over 34 kJ/mol, in one whole spin. That functional also gave the harmonic vibrations (by finite differences), the dipoles, the Mayer bond orders and the Hirshfeld charges, whose free atoms are spherical, spin-restricted Hartree–Fock ones.", "energies": "Single points on those structures in def2-TZVPD, with no counterpoise correction. ωB97M-V is the main method, and each molecule has the spin that is lowest in it. Open shells are unrestricted, and so is a singlet saddle, pair's complex or molecule with a partly filled d shell, where ωB97X-D3(BJ) finds that lower. Those states were tested for stability only in that functional, from which the others start. The d⁰ molecules of Cr, Ru and Os were tested too, unless a doubt says otherwise, but are taken as open shells only where all four functionals prefer that by 8 kJ/mol or more, since exact exchange favours it. Other singlet molecules are restricted and untested. r²SCAN has no exact exchange, and usually puts barriers too low. Spin–orbit coupling is left out, but for the levels of free O, OH and halogen atoms, which are from separate first-order PBE0 runs in our DFT code.", "CCSD(T)": "On restricted Hartree–Fock orbitals with a frozen core, in def2-TZVPP, plus MP2's change on going to def2-QZVPP. It isn't extrapolated to a complete basis. Transition metals' outer s and p shells, and the d shells of Ga to Br and In to I, are correlated in these valence bases with no counterpoise correction, which overbinds their saddles and complexes (by up to 26 kJ/mol, or 39%, in a few tests in MP2).", "thermal_terms": "Ideal gases at 1 bar, of rigid rotors with unscaled harmonic vibrations, each in one conformer. The entropy of modes under about 100 cm⁻¹ is damped by Grimme's formula. All the methods share these terms.", "rates": "Transition-state theory from the free reactants over each saddle, with Eckart's tunnelling. That is in series with their meeting, as hard spheres 5 Å across, and with the products' parting, by detailed balance with such a meeting (or for a single product, with its falling apart at kT/h). They're forward rates, in the limit of high pressure, with any complex in a steady state. An error of 10 kJ/mol changes one eightfold at 300 °C. The shared entropies' error can be tenfold too, and isn't in the spread."}, "known_errors": ["Against measurements on small molecules, ωB97M-V missed three of our five marks. Its reaction enthalpies are off by 7 kJ/mol on average (8%) in 27 cases with no transition metal, which passed, and by 20 (24%) in 14 with one, which missed. Its 16 rates of abstraction are off threefold on average, which passed. Its 12 other rates are off twentyfold, and their changes between like cases by 106%, which missed. The worst are its only two of transition metals: Ti(NMe2)4 with NH3 is ten million times too slow, for no known reason, and Fe(CO)4 with H2, which changes spin, 20,000 times too fast. Its 20 activation energies are off by 7 kJ/mol (42%), which missed. In that order CCSD(T), which lacks that Ti case, is off by 6%, 16%, elevenfold, eightfold and 21%. Four more cases have no calculated rate. Nearly all the rates are of silanes and germanes, and none is of Mo, W, Ru, Rh or Ir, nor of an exchange between centres, a silylation, an addition to an oxo or a transfer of O.", "In 47 random cases with a rate, most of them small, a separate search from other random starts gave one over ten times higher in 1 (2%), by 300,000 times, and over ten times lower in 2.", "DFT refines only the potential's lowest saddle for a stage, unless that fails. "], "molecules": {"WOCl4": {"spin": "singlet", "reacting_bonds": ["W–Cl 2.28 Å, order 1.10"], "charges_e": ["W +0.69"], "dipole_D": 0.46, "symmetry_number": 4}, "SiH2I2": {"spin": "singlet", "reacting_bonds": ["Si–I 2.41 Å, order 1.18"], "charges_e": ["Si +0.24"], "dipole_D": 0.84, "symmetry_number": 2}, "WOCl3I": {"spin": "singlet", "reacting_bonds": ["W–I 2.62 Å, order 1.12"], "charges_e": ["W +0.63"], "dipole_D": 0.72, "symmetry_number": 1}, "SiH2ClI": {"spin": "singlet", "reacting_bonds": ["Si–Cl 2.04 Å, order 1.18"], "charges_e": ["Si +0.30"], "dipole_D": 1.06, "symmetry_number": 1}}, "reaction_enthalpy_at_298_K_kJ_mol": {"ωB97M-V": -3.4, "PW6B95-D3(BJ)": -6.4, "PBE0-D3(BJ)": -3.7, "r²SCAN-D4": -2.6, "CCSD(T)": -8.1, "range": "5.5 kJ/mol, of values near zero", "signs": "agree"}, "of_which_zero_point_kJ_mol": 0.3, "reaction_entropy_at_298_K_J_mol_K": 17.8, "ωB97M-V_reaction_free_energy_at_1_bar_kJ_mol": {"100 °C": -10.0, "200 °C": -11.8, "300 °C": -13.5, "400 °C": -15.3}, "paths": [{"whole_spin": "singlet", "tries": 216, "path": "The lowest found. A lower one may exist.", "stages": [{"saddle_between": "the reactants' complex and the products' complex, by descents in DFT", "imaginary_mode_cm-1": "122i", "enthalpy_over_the_free_reactants_at_298_K_kJ_mol": {"ωB97M-V": 75.8, "PW6B95-D3(BJ)": 62.8, "PBE0-D3(BJ)": 67.3, "r²SCAN-D4": 80.3, "CCSD(T)": 69.0, "range": "17.5 kJ/mol, 25% of their mean size", "signs": "agree"}, "of_which_zero_point_kJ_mol": 2.7, "entropy_at_298_K_J_mol_K": -181.6, "parting": ["W–Cl 2.68 Å, order 0.43", "Si–I 2.69 Å, order 0.66"], "forming": ["W–I 2.76 Å, order 0.71", "Si–Cl 2.29 Å, order 0.73"], "charge_on_the_first_reactants_atoms_e": -0.05, "structure_Å": "W 0.00 0.00 0.00; Cl -0.38 -2.02 0.98; Cl -0.40 -0.77 -2.08; Cl 2.45 -1.02 -0.31; Cl 1.04 1.89 -0.76; O -1.42 0.73 0.47; I 1.37 0.55 2.33; Si 3.76 0.10 1.19; H 4.78 -0.90 0.83; H 3.83 1.38 0.47; I 4.70 0.53 3.46"}]}], "rates": {"°C": [100, 200, 300, 400], "log10_rate_constant_cm3_per_molecule_and_s": {"ωB97M-V": [-26.6, -24.2, -22.7, -21.5], "PW6B95-D3(BJ)": [-24.8, -22.8, -21.5, -20.5], "PBE0-D3(BJ)": [-25.4, -23.3, -21.9, -20.9], "r²SCAN-D4": [-27.2, -24.7, -23.1, -21.9], "CCSD(T)": [-25.6, -23.5, -22.0, -21.0], "range": [2.4, 1.9, 1.6, 1.4]}, "ωB97M-V_log10_chance_per_collision": [-16.8, -14.5, -13.0, -11.9], "ωB97M-V_limited_at_300_°C_by": "a saddle", "ωB97M-V_tunnelling_factor_at_the_highest_saddle": [1.0, 1.0, 1.0, 1.0]}, "run_times": ["search over shapes, conformers and spins, with the learned potential OrbMol-v2, 4 runs (5 to 6 atoms): 13 to 25 s each on 4 vCPUs (AMD EPYC).", "ωB97X-D3(BJ) relaxations and vibrations, and single points in four functionals, in PySCF, 2 runs (6 atoms): 318 to 356 s each on 8 vCPUs (AMD EPYC).", "ωB97X-D3(BJ) relaxations and vibrations, and single points in four functionals, in PySCF, 2 runs (5 atoms): 95 to 118 s each on 4 vCPUs (AMD EPYC).", "search for a reaction's path, with the learned potential OrbMol-v2, 2 runs (11 atoms): 285 to 449 s each on 16 vCPUs (AMD EPYC).", "ωB97X-D3(BJ) saddle search and vibrations, and single points in four functionals, in PySCF (11 atoms): 4,607 s on 16 vCPUs (AMD EPYC).", "CCSD(T) in a triple-zeta basis, and MP2 in that and a quadruple-zeta one, in PySCF (11 atoms): 8,550 s on 32 vCPUs (AMD EPYC).", "CCSD(T) in a triple-zeta basis, and MP2 in that and a quadruple-zeta one, in PySCF, 2 runs (5 to 6 atoms): 122 to 892 s each on 8 vCPUs (AMD EPYC).", "CCSD(T) in a triple-zeta basis, and MP2 in that and a quadruple-zeta one, in PySCF (6 atoms): 824 s on 16 vCPUs (AMD EPYC).", "CCSD(T) in a triple-zeta basis, and MP2 in that and a quadruple-zeta one, in PySCF (5 atoms): 82 s on 4 vCPUs (AMD EPYC)."]}